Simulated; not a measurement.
{"formula": "Li4PoO5", "space_group": "P-1", "property": "band gap", "method": {"name": "HSE06, without phonons or spin–orbit coupling, but for the values that name the coupling", "program": "dft", "known_error": "In our tests on 150 semiconductors to which it gave 1 to 4 eV, HSE06 missed the measured gap by 0.3 eV on average, and was up to about 1 eV too narrow in ionic ones."}, "notes": ["HSE06's band edges were sought on its k-mesh, at points where the ground state's bands lie at or near their edges, and where its own levels pointed to a narrower gap. So a place that symmetry doesn't fix is usually taken from those bands, and is only rough.", "The change that spin–orbit coupling makes to the gap is from HSE06 made self-consistent with it.", "Coordinates of k are in the reciprocal axes of the conventional cell.", "The remaining notes are on the crystal's structure and ground state.", "Nearly all the compounds of Po from which the hull is built are copies of like elements' compounds, so a missing competing phase is likelier than usual."], "values": {"band_gap_eV": 3.0, "gap_type": "indirect", "valence_top_at": "near k = (0.33, 0.17, −0.11)", "conduction_bottom_at": "Γ", "least_direct_gap_eV": 3.18, "least_direct_gap_at": "Γ", "band_gap_with_spin_orbit_eV": 3.05, "least_direct_gap_with_spin_orbit_eV": 3.21}, "structure": {"cell": {"a": 5.208, "b": 5.266, "c": 7.96, "alpha": 107.48, "beta": 102.16, "gamma": 101.25}, "sites": [["Li", "1a", 0, 0, 0], ["Li", "1f", 0.5, 0, 0.5], ["Li", "2i", 0.0745, 0.1877, 0.6792], ["Li", "2i", 0.2032, 0.3875, 0.3965], ["Li", "2i", 0.2679, 0.6144, 0.1165], ["Po", "2i", 0.3904, 0.7821, 0.7856], ["O", "2i", 0.0658, 0.6023, 0.8486], ["O", "2i", 0.1545, 0.8113, 0.5624], ["O", "2i", 0.2706, 0.0094, 0.2518], ["O", "2i", 0.359, 0.1746, 0.9523], ["O", "2i", 0.4521, 0.419, 0.6618]], "relaxed_in": "r²SCAN", "starting_structure": "a guess, made by putting other elements into another crystal's structure, with its cell estimated from like compounds, by learned potentials and a fit to DFT's volumes"}, "ground_state": {"method": "r²SCAN", "program": "dft", "energy_above_hull_meV_per_atom": 0, "band_gap_eV": 1.94, "band_gap_with_spin_orbit_eV": 1.98, "magnetic_order": "none"}, "run_times": {"this_property": ["HSE06 single point with band energies, 2 runs (20 atoms): 16 s (24 k-points, bands at 1 k-point) and 31 s (60 k-points, bands at 8 k-points) on 16 vCPUs.", "HSE06+SOC single point with band energies (20 atoms, 24 k-points, bands at 1 k-point): 6.4 min on 16 vCPUs (Intel Xeon).", "Together these used 1.9 vCPU-hours."]}}